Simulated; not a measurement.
{"formula": "Sr2SiSe2S2", "space_group": "P2_1/m", "property": "Bader charges", "method": {"name": "r²SCAN+rVV10, with Bader's analysis of the density", "program": "our DFT code", "known_error": "In our tests on over 100 crystals, our DFT code's and VASP's mean charges of an element differed by 0.01 e in the median, and by about 0.3 e at most, in perchlorates, where our DFT code's match a calculation with all the electrons."}, "notes": ["A Bader charge is not an oxidation state: in a salt it's usually smaller, and in an alloy it also counts how the atoms share the space.", "Our own script averages the atoms' charges, and gives any maximum of the density on a bond between two like atoms of a non-metal or metalloid to those atoms.", "The remaining notes are on the crystal's structure and ground state.", "The gap in r²SCAN+rVV10 is typically 20 to 30% too narrow, by our tests."], "structure": {"cell": {"a": 6.773, "b": 6.647, "c": 8.355, "beta": 108.03}, "sites": [["Sr", "2e", 0.219, 0.25, 0.0514], ["Sr", "2e", 0.2517, 0.25, 0.5631], ["Si", "2e", 0.7838, 0.25, 0.2013], ["Se", "2e", 0.591, 0.25, 0.3802], ["Se", "2e", 0.6127, 0.25, 0.9221], ["S", "4f", 0.0112, 0.5011, 0.7425]], "relaxed_in": "r²SCAN+rVV10", "starting_structure": "a guess, made by putting other elements into another crystal's structure, and relaxing or resizing it with learned potentials"}, "values": {"mean_charges_e": {"Sr": 1.56, "Si": 2.5, "Se": -1.35, "S": -1.45}, "mean_basin_volumes_Å3": {"Sr": 19.1, "Si": 6.5, "Se": 37.4, "S": 29.7}}, "ground_state": {"method": "r²SCAN+rVV10", "program": "our DFT code", "energy_above_hull_meV_per_atom": 0, "magnetic_order": "none"}, "run_times": {"this_property": ["Our DFT code, r²SCAN+rVV10 single point with Bader charges (14 atoms, 120 k-points): 13 s on 16 vCPUs (AMD EPYC)."]}}